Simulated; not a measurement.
{"material": "Cmcm KCuO₂(010) on Pnma GeS(100)", "family": "junctions of semiconductors and insulators", "design": {"substrate": "GeS", "film": "KCuO2", "fit": 1}, "method": "One abrupt interface between two stoichiometric slabs in vacuum, at 0 K, with the film strained to the substrate. Indices are on the axes of each space group's standard setting. Each crystal was relaxed beforehand in r²SCAN+rVV10 in VASP. The learned potential PET-MAD ranked its faces and endings, and with D3 chose the arrangement, and but for magnetic metals and some other magnets set the film's thinning and inner displacements and each slab's far face, which DFT holds as they are. r²SCAN+rVV10 in our DFT code (PAW, 480 eV, dipole correction) relaxed up to 6 Å on each side of the interface, and the same atoms of each slab alone, for up to three pairs of endings. The values are those of the pair with the highest work of separation less the cost of its two cuts, which is the potential's less what the bare slabs gain in DFT. Band edges are those of the unstrained bulk crystals in HSE06, plus any spin–orbit shift from r²SCAN in VASP, lined up by the atoms' potentials in each slab's middle, and followed to the interface along any field there.", "check_against_measurements": {"summary": "The valence offsets were compared with published measurements on 103 pairs, whatever face was measured, and the conduction offsets on 40, many of them derived from measured gaps. They were 0.91 and 0.93 eV off (root mean square). Half of the valence offsets were within 0.38 eV, but 19 missed by over 1 eV, and the worst by 3.9 eV. Sorted afterwards, those with a face that is said to be made neutral by a partly filled plane, or with a warning of a field, did no better than predicting no change, and those with a gap of over 6 eV were about 1.2 eV off. The work and the dipole are unchecked. About a fifth of the library was added after this comparison: most of its magnets, ordered alloys and semimetals, every crystal of over 24 atoms, and those with Pr, Nd or a noble gas.", "properties": {"valence offset": {"bar": "missed, with a mean error in a change of 0.92 eV, against a bar of 0.35 and 1.76 for predicting no change", "least_change_taken_as_resolved": "0.95 eV"}, "conduction offset": {"bar": "missed, with a mean error in a change of 0.70 eV, against a bar of 0.35 and 1.42 for predicting no change", "least_change_taken_as_resolved": "0.95 eV"}}}, "known_limit": "Our DFT code often warns that a k-mesh, which is shifted off Γ, lacks the crystal's symmetry. For 107 bulk crystals with that warning, the HSE06 gaps were within 0.1 eV of VASP's. Its effect on the slabs is untested.", "warnings": ["Nothing tests how far the two crystals would react in time, or whether this interface could be grown. Other faces, endings or oxygen contents can give very different values."], "substrate": {"formula": "GeS", "space_group": "Pnma", "lattice_lengths_A": [10.519, 3.602, 4.409], "face": "(100)", "cells_in_the_ending": 1, "outer_planes_before_relaxing": "GeS, GeS at 2.5 Å", "on_the_relaxed_bare_face": "each element's outermost atom lies at a depth of 0.0 Å for Ge and 0.3 Å for S", "hse06_gap_eV": 1.69, "r2scan_rvv10_gap_without_spin_orbit_coupling_eV": 1.3, "spin_orbit_coupling_included": true, "bare_ionisation_energy_eV": 5.16, "bare_electron_affinity_eV": 3.47}, "film": {"formula": "KCuO2", "space_group": "Cmcm", "lattice_lengths_A": [4.301, 11.591, 5.406], "face": "(010)", "cells_in_the_ending": 1, "outer_planes_before_relaxing": "K, O₂ at 1.1 Å, Cu₂ at 2.3 Å", "on_the_relaxed_bare_face": "each element's outermost atom lies at a depth of 0.0 Å for K, 0.9 Å for O and 2.0 Å for Cu", "note": "The lattice lengths are the unstrained crystal's, and the bare levels the strained film's.", "hse06_gap_eV": 2.94, "r2scan_rvv10_gap_without_spin_orbit_coupling_eV": 1.23, "spin_orbit_coupling_included": true, "bare_ionisation_energy_eV": 4.42, "bare_electron_affinity_eV": 1.48}, "fit": "2 cells of KCuO₂(010) on 3 of GeS(100), with [100] along [001], in 47.6 Å² and 124 atoms; the film is strained by +2.5% and −0.1% in the plane and −0.6% along its normal", "values": {"valence_offset_eV": -0.28, "conduction_offset_eV": 0.97, "work_of_separation_J_per_m2": 0.28, "shortest_distance_across_A": 3.18, "interface_dipole_eV": -1.02, "alignment": "straddling (type I), with the lower conduction edge in GeS and the higher valence edge in GeS"}, "standard_errors": {}, "definitions": {"valence_offset_eV": "The film's valence edge less the substrate's.", "conduction_offset_eV": "The film's conduction edge less the substrate's.", "work_of_separation_J_per_m2": "The energy to part the interface into two relaxed slabs, with the film still strained.", "shortest_distance_across_A": "The shortest distance between an atom of the substrate and one of the film.", "interface_dipole_eV": "How far joining raises the film's levels against the substrate's, from where a common vacuum level puts them."}, "search": ["the learned potential PET-MAD, with D3's dispersion, relaxed 32 placings, and has a work of separation of 0.33 J/m² for this one", "GeS ends, before relaxing and in one cell of its face, in GeS, GeS at 2.5 Å", "KCuO₂ ends, before relaxing and in one cell of its face, in K, O₂ at 1.1 Å, Cu₂ at 2.3 Å"], "other_endings": [], "bonding": "shortest distance across 3.18 Å (K–S, the film's atom first); contacts within 1.17 times their covalent radii and 0.7 Å of both atoms' shortest: K–S 4.2 per nm² at 3.18–3.45 Å, K–Ge 6.3 per nm² at 3.35–3.70 Å", "structure": {"cell_A": [[0.0, 4.409, 0.0], [-10.806, 0.0, 0.0], [0.0, 0.0, 61.44]], "symbols": "Ge S S Ge Ge S S Ge Ge S S Ge Ge S S Ge Ge S S Ge Ge S S Ge Ge S S Ge Ge S S Ge Ge S S Ge Ge S S Ge Ge S S Ge Ge S S Ge Ge S S Ge Ge S S Ge Ge S S Ge K O O Cu Cu O O K K O O Cu Cu O O K K O O Cu Cu O O K K O O Cu Cu O O K K O O Cu Cu O O K K O O Cu Cu O O K K O O Cu Cu O O K K O O Cu Cu O O K", "substrate_atoms": 60, "positions_from_the_learned_potential_A": [[-4.5, 2.65, 6.73], [-6.3, 4.25, 7.04], [-4.5, 2.06, 9.07], [-6.3, 0.46, 9.37], [-4.5, 3.83, 12.09], [-6.3, 2.24, 12.39], [-4.5, 0.03, 14.46], [-6.3, 1.63, 14.75], [-4.5, 2.78, 17.35], [-6.3, 4.38, 17.65], [-4.5, 2.17, 19.72], [-6.3, 0.58, 20.01], [-4.5, 3.83, 22.61], [-6.3, 2.24, 22.91], [-4.5, 0.03, 24.98], [-6.3, 1.63, 25.27], [-4.52, 2.66, 27.99], [-6.3, 4.26, 28.31], [-4.5, 2.03, 30.36], [-6.29, 0.42, 30.68], [-0.9, 2.65, 6.73], [-2.7, 4.25, 7.04], [-0.9, 2.06, 9.07], [-2.7, 0.46, 9.37], [-0.9, 3.83, 12.09], [-2.7, 2.24, 12.39], [-0.9, 0.03, 14.46], [-2.7, 1.63, 14.75], [-0.9, 2.78, 17.35], [-2.7, 4.38, 17.65], [-0.9, 2.17, 19.72], [-2.7, 0.58, 20.01], [-0.9, 3.83, 22.61], [-2.7, 2.24, 22.91], [-0.9, 0.03, 24.98], [-2.7, 1.63, 25.27], [-0.89, 2.66, 27.99], [-2.7, 4.26, 28.25], [-0.91, 2.04, 30.36], [-2.7, 0.44, 30.57], [-8.11, 2.65, 6.73], [-9.9, 4.25, 7.04], [-8.1, 2.06, 9.07], [-9.9, 0.46, 9.37], [-8.1, 3.83, 12.09], [-9.91, 2.24, 12.39], [-8.1, 0.03, 14.46], [-9.91, 1.63, 14.75], [-8.1, 2.78, 17.35], [-9.91, 4.38, 17.65], [-8.1, 2.17, 19.72], [-9.91, 0.58, 20.01], [-8.1, 3.83, 22.61], [-9.91, 2.24, 22.91], [-8.1, 0.03, 24.98], [-9.91, 1.63, 25.27], [-8.1, 2.67, 27.98], [-9.91, 4.26, 28.29], [-8.11, 2.0, 30.33], [-9.94, 0.43, 30.65], [-0.25, 0.8, 54.71], [-9.73, 3.0, 53.84], [-1.57, 3.0, 53.84], [-8.35, 3.01, 52.67], [-0.25, 3.01, 52.59], [-9.67, 3.01, 51.41], [-7.03, 3.01, 51.41], [-8.35, 0.81, 50.36], [-0.25, 3.02, 49.17], [-9.72, 0.8, 48.11], [-1.57, 0.82, 48.11], [-8.35, 0.81, 46.92], [-0.24, 0.81, 46.86], [-9.68, 0.82, 45.66], [-7.02, 0.81, 45.66], [-8.35, 3.02, 44.61], [-0.25, 0.81, 43.41], [-9.72, 3.0, 42.35], [-1.57, 3.02, 42.35], [-8.35, 3.02, 41.16], [-0.24, 3.02, 41.1], [-9.68, 3.03, 39.9], [-7.02, 3.01, 39.9], [-8.35, 0.81, 38.85], [-0.24, 3.03, 37.65], [-9.73, 0.85, 36.61], [-1.57, 0.81, 36.61], [-8.35, 0.86, 35.43], [-0.25, 0.82, 35.36], [-9.67, 0.86, 34.18], [-7.02, 0.85, 34.18], [-8.35, 3.07, 33.31], [-5.65, 0.8, 54.71], [-4.33, 3.0, 53.84], [-6.97, 3.0, 53.84], [-2.95, 3.01, 52.67], [-5.65, 3.01, 52.59], [-4.27, 3.01, 51.41], [-1.63, 3.01, 51.41], [-2.94, 0.81, 50.36], [-5.65, 3.02, 49.17], [-4.32, 0.8, 48.11], [-6.97, 0.82, 48.11], [-2.95, 0.81, 46.92], [-5.65, 0.81, 46.86], [-4.27, 0.82, 45.66], [-1.62, 0.81, 45.66], [-2.95, 3.02, 44.61], [-5.65, 0.81, 43.41], [-4.32, 3.0, 42.35], [-6.97, 3.02, 42.35], [-2.95, 3.02, 41.16], [-5.65, 3.02, 41.1], [-4.27, 3.03, 39.9], [-1.62, 3.01, 39.9], [-2.95, 0.81, 38.85], [-5.64, 3.02, 37.65], [-4.33, 0.8, 36.61], [-6.97, 0.84, 36.61], [-2.95, 0.77, 35.43], [-5.65, 0.81, 35.36], [-4.27, 0.73, 34.19], [-1.62, 0.74, 34.19], [-2.95, 2.94, 33.3]], "relaxed_positions_A": [[-4.5, 2.65, 6.73], [-6.3, 4.25, 7.04], [-4.5, 2.06, 9.07], [-6.3, 0.46, 9.37], [-4.5, 3.83, 12.09], [-6.3, 2.24, 12.39], [-4.5, 0.03, 14.46], [-6.3, 1.63, 14.75], [-4.5, 2.78, 17.35], [-6.3, 4.38, 17.65], [-4.5, 2.17, 19.72], [-6.3, 0.58, 20.01], [-4.5, 3.83, 22.61], [-6.3, 2.24, 22.91], [-4.5, 0.03, 24.98], [-6.3, 1.63, 25.27], [-4.52, 2.68, 27.99], [-6.31, 4.28, 28.31], [-4.5, 2.06, 30.35], [-6.29, 0.46, 30.69], [-0.9, 2.65, 6.73], [-2.7, 4.25, 7.04], [-0.9, 2.06, 9.07], [-2.7, 0.46, 9.37], [-0.9, 3.83, 12.09], [-2.7, 2.24, 12.39], [-0.9, 0.03, 14.46], [-2.7, 1.63, 14.75], [-0.9, 2.78, 17.35], [-2.7, 4.38, 17.65], [-0.9, 2.17, 19.72], [-2.7, 0.58, 20.01], [-0.9, 3.83, 22.61], [-2.7, 2.24, 22.91], [-0.9, 0.03, 24.98], [-2.7, 1.63, 25.27], [-0.89, 2.68, 27.99], [-2.7, 4.28, 28.24], [-0.91, 2.07, 30.35], [-2.7, 0.46, 30.57], [-8.11, 2.65, 6.73], [-9.9, 4.25, 7.04], [-8.1, 2.06, 9.07], [-9.9, 0.46, 9.37], [-8.1, 3.83, 12.09], [-9.91, 2.24, 12.39], [-8.1, 0.03, 14.46], [-9.91, 1.63, 14.75], [-8.1, 2.78, 17.35], [-9.91, 4.38, 17.65], [-8.1, 2.17, 19.72], [-9.91, 0.58, 20.01], [-8.1, 3.83, 22.61], [-9.91, 2.24, 22.91], [-8.1, 0.03, 24.98], [-9.91, 1.63, 25.27], [-8.1, 2.69, 27.98], [-9.91, 4.27, 28.29], [-8.11, 2.03, 30.32], [-9.93, 0.46, 30.66], [-0.25, 0.8, 54.69], [-9.73, 3.0, 53.82], [-1.57, 3.0, 53.82], [-8.35, 3.01, 52.64], [-0.25, 3.01, 52.57], [-9.67, 3.01, 51.39], [-7.03, 3.01, 51.39], [-8.35, 0.81, 50.34], [-0.25, 3.02, 49.15], [-9.72, 0.8, 48.09], [-1.57, 0.82, 48.09], [-8.35, 0.81, 46.89], [-0.24, 0.81, 46.84], [-9.68, 0.82, 45.64], [-7.02, 0.81, 45.64], [-8.35, 3.02, 44.58], [-0.25, 0.81, 43.39], [-9.72, 3.0, 42.33], [-1.57, 3.02, 42.33], [-8.35, 3.02, 41.13], [-0.24, 3.02, 41.08], [-9.68, 3.03, 39.88], [-7.02, 3.01, 39.88], [-8.35, 0.81, 38.82], [-0.24, 3.02, 37.63], [-9.73, 0.84, 36.56], [-1.56, 0.8, 36.57], [-8.35, 0.85, 35.38], [-0.25, 0.81, 35.31], [-9.67, 0.86, 34.13], [-7.03, 0.85, 34.13], [-8.35, 3.06, 33.32], [-5.65, 0.8, 54.69], [-4.33, 3.0, 53.82], [-6.97, 3.0, 53.82], [-2.95, 3.01, 52.64], [-5.65, 3.01, 52.57], [-4.27, 3.01, 51.39], [-1.63, 3.01, 51.39], [-2.94, 0.81, 50.34], [-5.65, 3.02, 49.15], [-4.32, 0.8, 48.09], [-6.97, 0.82, 48.09], [-2.95, 0.81, 46.89], [-5.65, 0.81, 46.84], [-4.27, 0.82, 45.64], [-1.62, 0.81, 45.64], [-2.95, 3.02, 44.58], [-5.65, 0.81, 43.39], [-4.32, 3.0, 42.33], [-6.97, 3.02, 42.33], [-2.95, 3.02, 41.13], [-5.65, 3.02, 41.08], [-4.27, 3.03, 39.88], [-1.62, 3.01, 39.88], [-2.95, 0.81, 38.82], [-5.65, 3.02, 37.63], [-4.33, 0.79, 36.57], [-6.97, 0.84, 36.56], [-2.95, 0.77, 35.39], [-5.65, 0.81, 35.31], [-4.27, 0.75, 34.13], [-1.63, 0.75, 34.14], [-2.95, 2.94, 33.3]], "largest_force_eV_per_A": 0.045}, "run_times": ["structure search with the learned potential PET-MAD and D3 (124 atoms): 202 s on 16 vCPUs (AMD EPYC).", "r²SCAN+rVV10 potentials and edges of a bulk crystal in our DFT code, 2 runs (8 atoms): 5 to 6 s each on 16 vCPUs (AMD EPYC, Intel Xeon).", "HSE06 band edges of a bulk crystal in our DFT code, 2 runs (8 atoms): 6 to 12 s each on 16 vCPUs (AMD EPYC).", "r²SCAN+rVV10 relaxation of a slab in our DFT code, 3 runs (60 to 124 atoms): 87 to 359 s each on 16 vCPUs (Intel Xeon).", "r²SCAN+rVV10 single point of a slab in our DFT code, 3 runs (60 to 124 atoms): 27 to 475 s each on 16 vCPUs (Intel Xeon)."]}